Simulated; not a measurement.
{"reaction": "Hf(CH3O)3(OH) + H2O → Hf(CH3O)2(OH)2 + CH3OH", "what": "Protolysis in the gas: the OH of H2O takes the place of CH3O on Hf, and that leaves with its H.", "about": "One reaction of two uncharged molecules in the gas. The first is a precursor for atomic layer or chemical vapour deposition, a fragment of one or the product of its earlier exchanges, and the other a co-reactant, etchant, by-product or radical that it may meet. Such reactions run where doses overlap, and are only analogues of those on a surface. The reaction was listed by rule, so the same pair may react faster in another way, and its molecules may never have been made. Each is taken as a monomer, though some, such as BH3 and many of Al's, dimerise. Formulas show which atoms are joined, and no multiple bonds.", "method": {"program": "PySCF 2.15.1, in Gaussian basis sets with density fitting. Elements beyond Kr have scalar-relativistic core potentials, and lighter ones no relativity.", "search": "The learned potential OrbMol-v2 searched each molecule's shapes, conformers and spins. It sought the path from random guesses with the bonds half made, and by drawing the free molecules together, and followed each saddle down on both sides. Isomers of one complex are taken to interconvert freely.", "structures": "The lowest few forms of each molecule and the lowest path's saddles were relaxed in ωB97X-D3(BJ), in def2-TZVP with def2-SVP on C and H. So were that path's intermediates, and the reactants' complex and the deepest one where the potential binds them by over 34 kJ/mol, in one whole spin. That functional also gave the harmonic vibrations (by finite differences), the dipoles, the Mayer bond orders and the Hirshfeld charges, whose free atoms are spherical, spin-restricted Hartree–Fock ones.", "energies": "Single points on those structures in def2-TZVPD, with no counterpoise correction. ωB97M-V is the main method, and each molecule has the spin that is lowest in it. Open shells are unrestricted, and so is a singlet saddle, pair's complex or molecule with a partly filled d shell, where ωB97X-D3(BJ) finds that lower. Those states were tested for stability only in that functional, from which the others start. The d⁰ molecules of Cr, Ru and Os were tested too, unless a doubt says otherwise, but are taken as open shells only where all four functionals prefer that by 8 kJ/mol or more, since exact exchange favours it. Other singlet molecules are restricted and untested. r²SCAN has no exact exchange, and usually puts barriers too low. Spin–orbit coupling is left out, but for the levels of free O, OH and halogen atoms, which are from separate first-order PBE0 runs in our DFT code.", "CCSD(T)": "On restricted Hartree–Fock orbitals with a frozen core, in def2-TZVPP, plus MP2's change on going to def2-QZVPP. It isn't extrapolated to a complete basis. Transition metals' outer s and p shells, and the d shells of Ga to Br and In to I, are correlated in these valence bases with no counterpoise correction, which overbinds their saddles and complexes (by up to 26 kJ/mol, or 39%, in a few tests in MP2).", "thermal_terms": "Ideal gases at 1 bar, of rigid rotors with unscaled harmonic vibrations, each in one conformer. The entropy of modes under about 100 cm⁻¹ is damped by Grimme's formula. All the methods share these terms.", "rates": "Transition-state theory from the free reactants over each saddle, with Eckart's tunnelling. That is in series with their meeting, as hard spheres 5 Å across, and with the products' parting, by detailed balance with such a meeting (or for a single product, with its falling apart at kT/h). They're forward rates, in the limit of high pressure, with any complex in a steady state. An error of 10 kJ/mol changes one eightfold at 300 °C. The shared entropies' error can be tenfold too, and isn't in the spread."}, "known_errors": ["Against measurements on small molecules, ωB97M-V missed three of our five marks. Its reaction enthalpies are off by 7 kJ/mol on average (8%) in 27 cases with no transition metal, which passed, and by 20 (24%) in 14 with one, which missed. Its 16 rates of abstraction are off threefold on average, which passed. Its 12 other rates are off twentyfold, and their changes between like cases by 106%, which missed. The worst are its only two of transition metals: Ti(NMe2)4 with NH3 is ten million times too slow, for no known reason, and Fe(CO)4 with H2, which changes spin, 20,000 times too fast. Its 20 activation energies are off by 7 kJ/mol (42%), which missed. In that order CCSD(T), which lacks that Ti case, is off by 6%, 16%, elevenfold, eightfold and 21%. Four more cases have no calculated rate. Nearly all the rates are of silanes and germanes, and none is of Mo, W, Ru, Rh or Ir, nor of an exchange between centres, a silylation, an addition to an oxo or a transfer of O.", "In 47 random cases with a rate, most of them small, a separate search from other random starts gave one over ten times higher in 1 (2%), by 300,000 times, and over ten times lower in 2.", "DFT refines only the potential's lowest saddle for a stage, unless that fails. "], "molecules": {"Hf(CH3O)3(OH)": {"spin": "singlet", "reacting_bonds": ["Hf–O 1.93 Å, order 0.99"], "charges_e": ["Hf +0.88"], "dipole_D": 0.03, "symmetry_number": 3}, "H2O": {"spin": "singlet", "reacting_bonds": ["H–O 0.96 Å, order 1.00"], "dipole_D": 2.05, "symmetry_number": 2}, "Hf(CH3O)2(OH)2": {"spin": "singlet", "reacting_bonds": ["Hf–O 1.94 Å, order 0.98"], "charges_e": ["Hf +0.88"], "dipole_D": 0.1, "symmetry_number": 2}, "CH3OH": {"spin": "singlet", "reacting_bonds": ["H–O 0.96 Å, order 0.98"], "dipole_D": 1.78, "symmetry_number": 1}}, "reaction_enthalpy_at_298_K_kJ_mol": {"ωB97M-V": 7.4, "PW6B95-D3(BJ)": 9.5, "PBE0-D3(BJ)": 9.8, "r²SCAN-D4": 9.4, "CCSD(T)": 10.7, "range": "3.3 kJ/mol, 35% of their mean size", "signs": "agree"}, "of_which_zero_point_kJ_mol": 1.9, "reaction_entropy_at_298_K_J_mol_K": 26.5, "ωB97M-V_reaction_free_energy_at_1_bar_kJ_mol": {"100 °C": -3.2, "200 °C": -7.0, "300 °C": -11.0, "400 °C": -15.2}, "paths": [{"whole_spin": "singlet", "tries": 224, "path": "The lowest found. A lower one may exist.", "stages": [{"saddle_between": "the reactants' complex and the products' complex, by descents on the potential, whose saddle is like this one", "imaginary_mode_cm-1": "795i", "enthalpy_over_the_free_reactants_at_298_K_kJ_mol": {"ωB97M-V": -14.9, "PW6B95-D3(BJ)": -7.8, "PBE0-D3(BJ)": -17.7, "r²SCAN-D4": -25.6, "CCSD(T)": -13.5, "range": "17.8 kJ/mol, 112% of their mean size", "signs": "agree"}, "of_which_zero_point_kJ_mol": 2.5, "entropy_at_298_K_J_mol_K": -160.0, "parting": ["Hf–O 2.18 Å, order 0.52", "H–O 1.24 Å, order 0.45"], "forming": ["Hf–O 2.19 Å, order 0.57", "H–O 1.18 Å, order 0.50"], "charge_on_the_first_reactants_atoms_e": 0.02, "structure_Å": "Hf 0.00 0.00 0.00; C -1.25 2.96 -0.88; H -0.23 3.38 -0.85; H -1.52 2.78 -1.93; H -1.95 3.70 -0.45; O -1.28 1.76 -0.13; C 1.31 -1.35 -2.70; H 2.27 -0.83 -2.89; H 0.73 -1.32 -3.64; H 1.53 -2.40 -2.47; O 0.61 -0.74 -1.67; C 2.12 2.29 1.02; H 2.68 2.03 1.94; H 2.85 2.68 0.28; H 1.42 3.10 1.27; O 1.45 1.17 0.52; O 0.00 -1.30 1.48; H 0.60 -1.53 2.18; O -2.15 -0.33 -0.26; H -2.68 -0.80 0.39; H -2.09 0.91 -0.23"}], "lowest_complexes_found": [{"what": "the reactants' complex", "enthalpy_over_the_free_reactants_at_298_K_kJ_mol": {"ωB97M-V": -50.1, "PW6B95-D3(BJ)": -43.4, "PBE0-D3(BJ)": -46.0, "r²SCAN-D4": -53.0, "range": "9.6 kJ/mol, 20% of their mean size", "signs": "agree"}, "entropy_at_298_K_J_mol_K": -151.9, "parting": ["Hf–O 1.99 Å, order 0.88", "H–O 0.97 Å, order 0.94"], "forming": ["Hf–O 2.41 Å, order 0.32", "H–O 2.17 Å, order 0.03"], "charge_on_the_first_reactants_atoms_e": -0.16}]}], "rates": {"°C": [100, 200, 300, 400], "log10_rate_constant_cm3_per_molecule_and_s": {"ωB97M-V": [-12.6, -12.8, -12.9, -12.9], "PW6B95-D3(BJ)": [-13.6, -13.6, -13.6, -13.5], "PBE0-D3(BJ)": [-12.2, -12.5, -12.7, -12.7], "r²SCAN-D4": [-11.1, -11.6, -11.9, -12.1], "CCSD(T)": [-12.8, -13.0, -13.0, -13.0], "range": [2.5, 2.0, 1.7, 1.4]}, "ωB97M-V_log10_chance_per_collision": [-3.4, -3.6, -3.7, -3.8], "ωB97M-V_limited_at_300_°C_by": "a saddle", "ωB97M-V_tunnelling_factor_at_the_highest_saddle": [1.0, 1.0, 1.0, 1.0]}, "doubts": ["Some of these results are doubtful; see the notes after them."], "notes_on_the_results": {"doubts": ["Its highest saddle lies below the free reactants in electronic energy, where transition-state theory overstates the rate. No barrier was sought on the way into the complex before it."]}, "run_times": ["search over shapes, conformers and spins, with the learned potential OrbMol-v2, 4 runs (3 to 18 atoms): 12 to 57 s each on 4 vCPUs (AMD EPYC, Intel Xeon).", "ωB97X-D3(BJ) relaxations and vibrations, and single points in four functionals, in PySCF, 2 runs (15 to 18 atoms): 1,074 to 1,148 s each on 8 vCPUs (AMD EPYC, Intel Xeon).", "ωB97X-D3(BJ) relaxations and vibrations, and single points in four functionals, in PySCF, 2 runs (3 to 6 atoms): 18 to 31 s each on 4 vCPUs (AMD EPYC).", "search for a reaction's path, with the learned potential OrbMol-v2, 2 runs (21 atoms): 769 to 832 s each on 16 vCPUs (AMD EPYC).", "ωB97X-D3(BJ) saddle search and vibrations, and single points in four functionals, in PySCF (21 atoms): 940 s on 16 vCPUs (AMD EPYC).", "ωB97X-D3(BJ) relaxation of a complex, its vibrations, and single points in four functionals, in PySCF (21 atoms): 1,361 s on 16 vCPUs (AMD EPYC).", "CCSD(T) in a triple-zeta basis, and MP2 in that and a quadruple-zeta one, in PySCF, 2 runs (18 to 21 atoms): 5,734 to 6,238 s each on 32 vCPUs (AMD EPYC, Intel Xeon).", "CCSD(T) in a triple-zeta basis, and MP2 in that and a quadruple-zeta one, in PySCF, 2 runs (3 to 6 atoms): 5 to 21 s each on 4 vCPUs (AMD EPYC).", "CCSD(T) in a triple-zeta basis, and MP2 in that and a quadruple-zeta one, in PySCF (15 atoms): 1,864 s on 16 vCPUs (AMD EPYC)."]}